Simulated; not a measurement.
{"film": "amorphous InGaZnO₄ of low density (5.24 g/cm³)", "defect": "two H in an oxygen vacancy", "series": "Pairs of H in oxygen vacancies in amorphous InGaZnO₄ of low density (5.24 g/cm³), from site to site", "method": "Plane-wave PAW DFT in our DFT code, at the one k-point (¼, ¼, ¼) and at the film's own fixed lattice. r²SCAN found the structures, with the middle of a smooth cutoff at 330 eV in the searches and then at 540 eV. HSE06, DD-PBE0 and HISS are single points at those structures, at 510 eV. DD-PBE0 has 1/ε∞ = 0.307 of exact exchange, by the film's calculated ε∞, and HISS is a double range-separated hybrid. An even number of electrons was relaxed without spin, and then tested for a lower magnetic state in r²SCAN, but in the hybrids only at saddles with a narrow gap. \"HSE06, relaxed\" is no single point, but has each structure converged again in HSE06. At each charge DFT relaxed starting structures about the site, and for a full shell that stayed there a learned potential proposed more. The lowest form at the site was taken, which needn't be the lowest in the cell. Where hops were searched, it then settled, step by step, into any lower minimum that it reaches with its electrons kept, either over less than 0.2 eV or, if that minimum is no hop away, by a way no higher than its lowest hop. Values are for the settled form unless they say otherwise. At charge 0 only forms with both H on metals were searched, and others may lie lower. At +2, which was searched less widely, the pair is H₂, or one H on metal with a hydroxyl near it. A hop moves an O or H by over 1.5 Å to another site, or changes what an H is bonded to. It keeps any trapped electrons at every minimum and saddle on its way, and in r²SCAN has a barrier back of at least 0.15 eV. Its barrier is r²SCAN's highest saddle over the start, with no zero-point energy or correction for images. Where it has several, those within 0.1 eV of that one were tested too, and some lower ones, as where its prefactor is large. Its rate adds the waiting time over any of them that lengthens the wait by a quarter or more in some method. An untested one may still be the slowest. A rate is along that one way, and counts no time in any minimum but the start. A hop's end may fall further. A single hop may be undone, so these aren't the activation energies of diffusion. Climbing-image nudged elastic bands (NEBs) ran towards the likeliest neighbouring minima. A saddle was sought at each hump, and any that converged was relaxed down both sides, until saddles, or NEBs with no hump, joined the two ends, or a few rounds had run. The lowest hops found are given, with each sort of end in turn. Rates are from harmonic transition-state theory with quantum modes and no thermal expansion, times Skodje and Truhlar's tunnelling factor for a parabolic barrier. A prefactor is one saddle's rate divided by exp(−barrier/kT), so it includes the zero-point energy, which the barrier leaves out. Every method's rate has r²SCAN's prefactor, in which any other mode within 15 cm⁻¹ of zero counts as 15. The modes are the whole cell's, at the lower cutoff. Structures and charges are r²SCAN's. In, Ga and Zn count as bonded to O within 2.65, 2.35 and 2.5 Å, and to H within 2.45, 2.2 and 2.25. A bond to O is broken or made if it passes that by 0.15 Å on both sides. Coordinates are in Å from the O, the vacant site, the H or the middle of two H.", "film's_making": "The film is modelled by 8 cubic, periodic and stoichiometric cells of 168 atoms, with no surface and no hydrogen of their own. A learned potential cooled each from a melt, at 10 K/ps from 1,900 to 700 K, in a swollen box that it then released, which left it less dense, with wider voids. r²SCAN relaxed the cells to zero pressure, though a cube keeps a shear stress of about 1 GPa, and aged them: it put a vacancy (neutral, and +2) or a proton at each O, or a hydride beside each metal atom, relaxed, undid that and relaxed again, and kept any form that was over 0.04 eV lower with no O–O or metal–metal bond. A wider search can still find lower ones. A sputtered or ALD film isn't made so, and its structure may differ.", "known_errors": "At 34 sites r²SCAN's search was repeated with twice the effort and another seed. Of their 50 lowest barriers, 37 stayed within 0.05 eV. The rest moved by a median of 24%, and three several-fold, mostly as the defect began in another form. At the full cutoff and with opposite finite differences, 12 hops' r²SCAN prefactors moved by 0.08 of a decade (root mean square; 20%), but the harmonic approximation itself wasn't tested. Converged again in cells eight times as large, in r²SCAN at the lower cutoff, 61 barriers moved by 0.10 eV (root mean square; 12% of their mean), and most where the defect rearranges the film widely. Nine more had saddles whose filled level lay over r²SCAN's conduction edge or within 0.3 eV of it, and at least four of those ionised. Even with their electrons kept at the defect, the nine fell by 25% on average (17% in HSE06 at those structures), and two by over 75%. At the same structures, 31 r²SCAN barriers differed in VASP by 0.05 eV (root mean square; 6%). Against the RPA at the same structures, 36 barriers of defects with H were on average 12% lower in r²SCAN, and 7 to 8% in HSE06 and DD-PBE0, while HISS's scattered by 12%. For 24 of bare vacancies, the root mean square difference was 5% in HSE06 and DD-PBE0, 10% in r²SCAN and 14% in HISS.", "lab_check": "We found no measured barrier or rate that is known to be this defect's, so these values are unchecked. Models of films' anneals and transistors' drift that were built on like calculations have missed their tests against measurements.", "cell": {"atoms": "In24 Ga24 Zn24 O96", "side_Å": 13.49, "film's_density_g/cm³": 5.24}, "site": "cell 6, site 159 (In2Ga), an O that was chosen at random, apart from its cell's others", "charges": [{"charge": "0", "start": {"vacant_O_site_in_the_perfect_film": {"its_metals_(and_how_many_O_each_has)": "Ga at 1.82 Å (4 O), In at 2.15 Å (6 O), In at 2.19 Å (5 O)", "Bader_charge_e": -1.3, "electron's_potential_energy_over_the_mean_at_O_eV": 0.5}, "hydrogen_is": "two H on metals", "hydrogen": [{"nearest_O_Å": 2.677, "its_metals": "Ga at 1.61 Å (3 O), In at 2.25 Å (5 O)", "other_H_Å": 2.225, "Bader_charge_e": -0.48}, {"nearest_O_Å": 2.701, "its_metals": "Ga at 1.58 Å (3 O)", "other_H_Å": 2.225, "Bader_charge_e": -0.44}]}, "search": "121 relaxations at neighbouring places, 34 NEBs and 37 saddles", "ionising": "It can give electrons to the conduction band, as it becomes one H on metal and a hydroxyl. In r²SCAN the lowest such way found has its top 1.49 eV over the start. That is only an upper bound, and has no rate, since the band lies well over its true edge at this k-point.", "hops": [{"hop": "H moves among the metals", "saddles_on_the_way": 2, "at_the_highest": "a rearrangement on the way", "H_moves_Å": [0.25, 2.46], "film's_change": {"furthest_move": "O by 1.21 Å", "move_over_0.5_Å": "1 O, 1 Ga and 1 In", "bonds_broken": "2 In–O", "bonds_made": "2 In–O and 1 Ga–O"}, "saddle": {"its_unstable_mode_moves_most": "H", "hydrogen": [{"nearest_O_Å": 2.753, "its_metals": "Ga at 1.59 Å (3 O)", "other_H_Å": 2.741, "Bader_charge_e": -0.46}, {"nearest_O_Å": 2.391, "its_metals": "In at 1.89 Å (5 O), Ga at 2.04 Å (4 O)", "other_H_Å": 2.741, "Bader_charge_e": -0.44}], "atoms_within_3.5_Å_of_the_moving_H_xyz": "H 0.00 0.00 0.00; In 1.54 0.60 -0.90; Ga -1.66 0.88 -0.78; O -0.32 1.25 -2.02; O 2.35 -0.40 1.19; O -2.38 0.72 1.02; H 0.24 -2.68 -0.51; O -0.58 -0.84 2.98; O 0.84 3.10 0.20; O 2.50 -1.45 -1.48; O -3.09 -0.04 -1.44; In 1.48 -0.94 2.99; In -1.41 1.02 3.01", "imaginary_wavenumber_cm⁻¹": 97}, "end": {"hydrogen_is": "two H on metals", "hydrogen": [{"nearest_O_Å": 2.799, "its_metals": "Ga at 1.59 Å (3 O)", "other_H_Å": 2.716, "Bader_charge_e": -0.46}, {"nearest_O_Å": 2.585, "its_metals": "In at 1.75 Å (4 O)", "other_H_Å": 2.716, "Bader_charge_e": -0.38}]}, "end_over_the_start_eV": {"r²SCAN": 0.09, "HSE06": 0.13, "DD-PBE0": 0.12, "HISS": 0.2, "HSE06, relaxed": 0.15}, "barrier_eV": {"r²SCAN": 0.33, "HSE06": 0.39, "DD-PBE0": 0.42, "HISS": 0.54, "HSE06, relaxed": 0.42}, "barrier's_range_across_methods": {"eV": 0.21, "percent_of_their_mean": 49}, "zero-point_change_eV": -0.05, "rates": {"100 °C": {"prefactor_THz": 7.1, "log10_of_the_rate_per_second": {"r²SCAN": 8.3, "HSE06": 7.5, "DD-PBE0": 7.2, "HISS": 5.6, "HSE06, relaxed": 7.2}, "range_in_decades": 2.8, "H's_rate_over_D's": 1.3}, "250 °C": {"prefactor_THz": 4.8, "log10_of_the_rate_per_second": {"r²SCAN": 9.5, "HSE06": 8.9, "DD-PBE0": 8.7, "HISS": 7.5, "HSE06, relaxed": 8.7}, "range_in_decades": 2.0, "H's_rate_over_D's": 1.2}, "400 °C": {"prefactor_THz": 4.0, "log10_of_the_rate_per_second": {"r²SCAN": 10.1, "HSE06": 9.7, "DD-PBE0": 9.5, "HISS": 8.6, "HSE06, relaxed": 9.5}, "range_in_decades": 1.5, "H's_rate_over_D's": 1.1}}}, {"hop": "from two H on metals to H₂", "saddles_on_the_way": 1, "H_moves_Å": [2.22, 0.64], "film's_change": {"furthest_move": "Ga by 0.92 Å", "move_over_0.5_Å": "1 Ga", "bonds_made": "1 Ga–O"}, "saddle": {"its_unstable_mode_moves_most": "H", "hydrogen": [{"nearest_O_Å": 2.801, "its_metals": "Ga at 1.80 Å (3 O)", "other_H_Å": 1.044, "Bader_charge_e": -0.11}, {"nearest_O_Å": 2.544, "its_metals": "Ga at 1.81 Å (4 O)", "other_H_Å": 1.044, "Bader_charge_e": -0.3}], "atoms_within_3.5_Å_of_the_moving_H_xyz": "H 0.00 0.00 0.00; H -0.51 0.91 -0.02; Ga -0.28 -1.77 0.19; O -1.06 -1.75 1.91; Ga -1.28 2.50 -0.42; O -1.48 -2.12 -1.21; In 2.77 -0.57 0.77; O 2.89 0.36 -1.24; O 0.27 2.88 -1.42; O 2.55 1.63 1.19; O 0.53 0.04 -3.27; In 1.92 -1.21 -2.42; O 1.90 -0.79 2.68; In 2.26 2.43 -0.81", "imaginary_wavenumber_cm⁻¹": 661}, "end": {"hydrogen_is": "H₂", "hydrogen": [{"nearest_O_Å": 2.732, "other_H_Å": 0.749, "Bader_charge_e": -0.03}, {"nearest_O_Å": 2.367, "other_H_Å": 0.749, "Bader_charge_e": 0.01}], "trapped_electrons": {"of_the_highest_filled_level": "Ga with 3 O has 25% (and gains 0.80 e), In with 5 O has 11% (and gains 0.31 e)", "closest_of_those_metals": "Ga–In at 2.98 Å, against 3.49 in the perfect film"}}, "end_over_the_start_eV": {"r²SCAN": 0.47, "HSE06": 0.49, "DD-PBE0": 0.58, "HISS": 0.79, "HSE06, relaxed": 0.49}, "barrier_eV": {"r²SCAN": 1.06, "HSE06": 1.22, "DD-PBE0": 1.34, "HISS": 1.55, "HSE06, relaxed": 1.23}, "barrier's_range_across_methods": {"eV": 0.49, "percent_of_their_mean": 38}, "zero-point_change_eV": -0.12, "rates": {"100 °C": {"prefactor_THz": 160.0, "log10_of_the_rate_per_second": {"r²SCAN": -0.1, "HSE06": -2.2, "DD-PBE0": -3.9, "HISS": -6.7, "HSE06, relaxed": -2.4}, "range_in_decades": 6.6, "H's_rate_over_D's": 2.7}, "250 °C": {"prefactor_THz": 62.0, "log10_of_the_rate_per_second": {"r²SCAN": 3.6, "HSE06": 2.1, "DD-PBE0": 0.9, "HISS": -1.1, "HSE06, relaxed": 2.0}, "range_in_decades": 4.7, "H's_rate_over_D's": 2.0}, "400 °C": {"prefactor_THz": 40.0, "log10_of_the_rate_per_second": {"r²SCAN": 5.6, "HSE06": 4.5, "DD-PBE0": 3.6, "HISS": 2.0, "HSE06, relaxed": 4.4}, "range_in_decades": 3.6, "H's_rate_over_D's": 1.7}}}, {"hop": "from two H on metals to one H on metal and a hydroxyl", "saddles_on_the_way": 2, "H_moves_Å": [2.35, 2.11], "film's_change": {"furthest_move": "In by 1.07 Å", "move_over_0.5_Å": "2 In, 2 O, 1 Ga and 1 Zn", "bonds_broken": "1 In–O, 2 Ga–O and 2 Zn–O", "bonds_made": "1 In–O, 1 Ga–O and 1 Zn–O"}, "saddle": {"its_unstable_mode_moves_most": "H", "hydrogen": [{"nearest_O_Å": 1.457, "its_metals": "Ga at 1.83 Å (3 O), In at 2.38 Å (5 O)", "other_H_Å": 3.238, "Bader_charge_e": 0.0}, {"nearest_O_Å": 2.511, "its_metals": "Ga at 1.64 Å (4 O), In at 2.36 Å (5 O)", "other_H_Å": 3.238, "Bader_charge_e": -0.47}], "atoms_within_3.5_Å_of_the_moving_H_xyz": "H 0.00 0.00 0.00; O 0.28 0.45 -1.36; Ga -0.72 -1.27 1.10; In 1.79 -0.93 -1.26; O -1.96 -1.79 -0.22; O 2.82 0.82 -0.15; In 2.39 -0.05 1.85; O 0.77 -2.79 -1.27; H -0.37 2.57 1.94; Zn -1.10 -2.55 -1.76; O 2.60 -1.90 0.71; O -2.69 1.92 -0.07; O -0.02 3.29 -0.48; O 0.00 -3.02 1.51; O -1.47 -1.12 2.82; In 0.43 2.28 -2.49; Ga -1.46 2.97 0.78; In 1.92 2.82 0.21", "imaginary_wavenumber_cm⁻¹": 1289}, "end": {"hydrogen_is": "one H on metal and a hydroxyl", "hydrogen": [{"nearest_O_Å": 0.971, "next_O_Å": 2.36, "between_those_O_Å": 3.09, "nearest_O's_metals": "In at 2.14 Å (5 O), In at 2.20 Å (6 O)", "other_H_Å": 3.742, "Bader_charge_e": 0.58}, {"nearest_O_Å": 2.514, "its_metals": "Ga at 1.61 Å (4 O)", "other_H_Å": 3.742, "Bader_charge_e": -0.46}], "trapped_electrons": {"of_the_highest_filled_level": "Ga with 3 O has 27% (and gains 0.81 e), In with 5 O has 11% (and gains 0.34 e)", "closest_of_those_metals": "Ga–In at 2.96 Å, against 3.49 in the perfect film"}}, "end_over_the_start_eV": {"r²SCAN": 0.19, "HSE06": 0.2, "DD-PBE0": 0.3, "HISS": 0.49, "HSE06, relaxed": 0.17}, "barrier_eV": {"r²SCAN": 1.52, "HSE06": 1.65, "DD-PBE0": 1.78, "HISS": 1.98, "HSE06, relaxed": 1.61}, "barrier's_range_across_methods": {"eV": 0.46, "percent_of_their_mean": 27}, "zero-point_change_eV": -0.12, "rates": {"100 °C": {"prefactor_THz": 21000.0, "log10_of_the_rate_per_second": {"r²SCAN": -4.2, "HSE06": -6.0, "DD-PBE0": -7.7, "HISS": -10.4, "HSE06, relaxed": -5.4}, "range_in_decades": 6.2, "H's_rate_over_D's": 4.9}, "250 °C": {"prefactor_THz": 4900.0, "log10_of_the_rate_per_second": {"r²SCAN": 1.0, "HSE06": -0.2, "DD-PBE0": -1.4, "HISS": -3.3, "HSE06, relaxed": 0.2}, "range_in_decades": 4.4, "H's_rate_over_D's": 2.5}, "400 °C": {"prefactor_THz": 2700.0, "log10_of_the_rate_per_second": {"r²SCAN": 4.1, "HSE06": 3.1, "DD-PBE0": 2.1, "HISS": 0.6, "HSE06, relaxed": 3.4}, "range_in_decades": 3.4, "H's_rate_over_D's": 2.0}}, "notes": ["Its prefactor is unusually large, as the modes are much softer at the saddle. The harmonic rate may be too high, or another of its saddles may limit it."]}], "notes": ["It also shifts to and from a neighbouring place, over less than 0.2 eV and with too low a barrier back to count as a hop."]}], "note_on_the_runs": "A run of rough relaxations has up to four, with the time of all and the steps of the longest.", "run_times": ["rough r²SCAN relaxations of a search, in our DFT code, 32 runs (169 atoms): 297 to 918 s each on 8 vCPUs (AMD EPYC).", "rough r²SCAN bands, with their saddles and descents, in our DFT code, 34 runs (169 atoms): 106 to 3,643 s each on 8 vCPUs (AMD EPYC, Intel Xeon).", "r²SCAN saddle search and single point, in our DFT code, 4 runs (169 atoms): 350 to 445 s each on 8 vCPUs (AMD EPYC, Intel Xeon).", "single points in HSE06, DD-PBE0, HISS, with the search for lower states, in our DFT code, 6 runs (169 atoms): 41 to 103 s each on one H200.", "HSE06 saddle search and single point, in our DFT code, 3 runs (169 atoms): 35 to 89 s each on one H200.", "r²SCAN relaxation and single point, in our DFT code, 3 runs (169 atoms): 253 to 284 s each on 8 vCPUs (AMD EPYC).", "HSE06 relaxation and single point, in our DFT code, 3 runs (169 atoms): 29 to 31 s each on one H200.", "the whole cell's rough r²SCAN force constants, by finite differences, in our DFT code, 4 runs (169 atoms): 184 to 186 s each on one H200."]}